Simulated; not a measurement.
{"formula": "BeS", "space_group": "R3m", "property": "a calculation that gave no result", "of": {"calculation": "the study of self-trapping", "settings": {"carrier": "hole", "hopping": true}}, "method": {"name": "the study of self-trapping, for the crystal as relaxed in r²SCAN", "program": "VASP 6.6.1"}, "notes": ["The remaining notes are on the crystal's structure and ground state.", "The gap in r²SCAN is typically 20 to 30% too narrow, by our tests."], "structure": {"cell": {"a": 3.442, "c": 168.76}, "sites": [["Be", "3a", 0, 0, 0], ["Be", "3a", 0, 0, 0.0334], ["Be", "3a", 0, 0, 0.0668], ["Be", "3a", 0, 0, 0.1168], ["Be", "3a", 0, 0, 0.1668], ["Be", "3a", 0, 0, 0.2167], ["Be", "3a", 0, 0, 0.2667], ["Be", "3a", 0, 0, 0.3167], ["Be", "3a", 0, 0, 0.3834], ["Be", "3a", 0, 0, 0.4335], ["Be", "3a", 0, 0, 0.4834], ["Be", "3a", 0, 0, 0.5334], ["Be", "3a", 0, 0, 0.5834], ["Be", "3a", 0, 0, 0.6334], ["Be", "3a", 0, 0, 0.6834], ["Be", "3a", 0, 0, 0.7501], ["Be", "3a", 0, 0, 0.8001], ["Be", "3a", 0, 0, 0.8501], ["Be", "3a", 0, 0, 0.9001], ["Be", "3a", 0, 0, 0.95], ["S", "3a", 0, 0, 0.0125], ["S", "3a", 0, 0, 0.0459], ["S", "3a", 0, 0, 0.0793], ["S", "3a", 0, 0, 0.1293], ["S", "3a", 0, 0, 0.1793], ["S", "3a", 0, 0, 0.2292], ["S", "3a", 0, 0, 0.2792], ["S", "3a", 0, 0, 0.3292], ["S", "3a", 0, 0, 0.396], ["S", "3a", 0, 0, 0.446], ["S", "3a", 0, 0, 0.4959], ["S", "3a", 0, 0, 0.5459], ["S", "3a", 0, 0, 0.5959], ["S", "3a", 0, 0, 0.6458], ["S", "3a", 0, 0, 0.6959], ["S", "3a", 0, 0, 0.7626], ["S", "3a", 0, 0, 0.8126], ["S", "3a", 0, 0, 0.8626], ["S", "3a", 0, 0, 0.9126], ["S", "3a", 0, 0, 0.9625]], "relaxed_in": "r²SCAN", "starting_structure": "a guess, made by putting other elements into another crystal's structure, and relaxing or resizing it with learned potentials"}, "ground_state": {"method": "r²SCAN", "program": "our DFT code", "energy_above_hull_meV_per_atom": 0, "magnetic_order": "none"}, "notes_on_the_results": {"notes": ["The self-trapping energy isn't settled, since not every starting structure's relaxation finished, and one that didn't might have led to the lowest state."]}, "run_times": {"this_calculation": ["Our DFT code, r²SCAN single point (40 atoms, 49 k-points): 8 s on 16 vCPUs (Intel Xeon).", "Our DFT code, r²SCAN DFPT Γ-point phonons, permittivity and Born charges with their ground state (40 atoms, 49 k-points, 240-point k-mesh for the field's response in a reduced basis): 77 min on 16 vCPUs (Intel Xeon).", "pydefect, finite-size charge corrections: 28 s on 4 vCPUs (Intel Xeon)."]}}